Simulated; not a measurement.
{"formula": "LaAgAl2Si", "space_group": "I4mm", "property": "Bader charges", "method": {"name": "r²SCAN, with Bader's analysis of the density", "program": "our DFT code", "known_error": "In our tests on over 100 crystals, our DFT code's and VASP's mean charges of an element differed by 0.01 e in the median, and by about 0.3 e at most, in perchlorates, where our DFT code's match a calculation with all the electrons."}, "notes": ["A Bader charge is not an oxidation state: in a salt it's usually smaller, and in an alloy it also counts how the atoms share the space.", "Our own script averages the atoms' charges, and gives any maximum of the density on a bond between two like atoms of a non-metal or metalloid to those atoms.", "Electrons between the atoms, as in an electride, count as an atom's unless the density has a maximum there."], "structure": {"cell": {"a": 4.299, "c": 10.912}, "sites": [["La", "2a", 0, 0, 0], ["Ag", "2a", 0, 0, 0.3686], ["Al", "4b", 0, 0.5, 0.2383], ["Si", "2a", 0, 0, 0.5986]], "relaxed_in": "r²SCAN", "starting_structure": "a guess, made by putting other elements into another crystal's structure, and relaxing or resizing it with learned potentials"}, "values": {"mean_charges_e": {"La": 1.45, "Ag": -1.99, "Al": 1.25, "Si": -1.96}, "mean_basin_volumes_Å3": {"La": 22.6, "Ag": 28.1, "Al": 11.3, "Si": 27.6}}, "ground_state": {"method": "r²SCAN", "program": "our DFT code", "energy_above_hull_meV_per_atom": 0, "magnetic_order": "none"}, "run_times": {"this_property": ["Our DFT code, r²SCAN single point with Bader charges (5 atoms, 864 k-points): 14 s on 4 vCPUs (AMD EPYC)."]}}